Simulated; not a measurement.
{"series": "Diffusion of Fe along interfaces of Cu (fcc)", "what_changes": "the liner or cap", "about": "These values are gathered from the members' own records, and the series may have further members that aren't given here. A pair of members is compared in the methods that have both. The methods disagree on it if two put it in opposite orders, each by more than any stated margin, and it's otherwise too close to tell if one is within that margin. Signs are counted likewise. A percentage is null where the mean size is within the margin. Agreement between methods doesn't show that they're right.", "quantities": [{"quantity": "activation energy in the easiest direction, in eV", "methods_and_checks": ["r²SCAN forms and saddles in the DFT code, from a learned potential's search, with the other methods as single points on those structures, scaled to their own lattices. They're at 0 K, with one defect in a small periodic cell. Each activation energy counts from the lowest state in its own cell, so an interface that binds the mover can have a higher one than the crystal and still carry more. H, B, C, N and O were made to travel only as interstitials. Guests weren't tried inside the liner or cap. This sort missed its lab check, of activation energies along wires' interfaces. Differences between liners or caps were off by 0.39 eV, or 128% of their measured size. Real liners and caps are often amorphous, and ours are crystals."], "members": [{"member": "coincidence interface of Cu(111) with N-terminated TiN(111)", "r²SCAN": 1.1, "PBEsol": 1.44, "RPBE": 1.01}, {"member": "coincidence interface of Cu(111) with N-terminated WC-type TaN(0001)", "r²SCAN": 1.24, "PBEsol": 1.56, "RPBE": 0.98}, {"member": "coincidence interface of Cu(111) with Ta-terminated WC-type TaN(0001)", "note": "For Fe as an interstitial, or on a site beside an interstitial Cu atom, at the interface: in this narrow cell its displaced atoms can form a row that closes on its own image, which is no lone defect. Such forms were set aside, with the hops whose proposed paths pass them, though one such form lies 2.78 eV lower in r²SCAN, at the relaxations' settings. For Fe as an interstitial, or on a site beside an interstitial Cu atom, at the interface: the host can rebuild around it into a structure that is 2.75 eV lower in r²SCAN, at the relaxations' settings. That was set aside, so its forms here are only metastable, and a route through rebuilt ones might have a lower top.", "r²SCAN": 1.31, "PBEsol": 1.54, "RPBE": 1.18}, {"member": "coincidence interface of Cu(111) with Ti-terminated TiN(111)", "r²SCAN": 1.56, "PBEsol": 1.83, "RPBE": 1.49}, {"member": "coincidence interface of Cu(111) with bcc Ta(110)", "note": "For Fe in place of Cu, with one Cu vacancy, at the interface: in this narrow cell it can travel through its periodic image, by a closed row of displaced atoms or by leaving a part of itself behind, which is no lone defect's route. Such forms, and the hops whose proposed paths do so, were set aside. For Fe in place of Cu, with one Cu vacancy, at the interface: at its highest point in either direction the two sides have sheared by 0.5 Å, which one defect couldn't do to a wide interface, so that barrier may depend on the cell's width. For Fe as an interstitial, or on a site beside an interstitial Cu atom, at the interface: at its highest point in either direction the two sides have sheared by 0.5 Å, which one defect couldn't do to a wide interface, so that barrier may depend on the cell's width.", "r²SCAN": 1.66, "PBEsol": 1.81, "RPBE": 1.5}, {"member": "coincidence interface of Cu(111) with β-Si3N4(0001)", "r²SCAN": 2.0, "PBEsol": 2.15, "RPBE": 1.91}], "agreement": {"margin": 0.05, "PBEsol against r²SCAN": {"on_each_member's_sign": {"agree": 6, "disagree": 0}, "on_each_pair's_order": {"agree": 13, "disagree": 0, "too_close_to_tell": 2}, "mean_difference": 0.243, "mean_absolute_difference_as_percent_of_the_mean_size": 16.5, "mean_absolute_difference_in_changes_between_members_as_percent_of_their_mean_size": 25.0}, "RPBE against r²SCAN": {"on_each_member's_sign": {"agree": 6, "disagree": 0}, "on_each_pair's_order": {"agree": 13, "disagree": 0, "too_close_to_tell": 2}, "mean_difference": -0.133, "mean_absolute_difference_as_percent_of_the_mean_size": 9.0, "mean_absolute_difference_in_changes_between_members_as_percent_of_their_mean_size": 20.0}}}, {"quantity": "segregation energy of the lowest state, in eV (negative where it's bound)", "methods_and_checks": ["r²SCAN forms and saddles in the DFT code, from a learned potential's search, with the other methods as single points on those structures, scaled to their own lattices. They're at 0 K, with one defect in a small periodic cell. Each activation energy counts from the lowest state in its own cell, so an interface that binds the mover can have a higher one than the crystal and still carry more. H, B, C, N and O were made to travel only as interstitials. Guests weren't tried inside the liner or cap. This sort missed its lab check, of activation energies along wires' interfaces. Differences between liners or caps were off by 0.39 eV, or 128% of their measured size. Real liners and caps are often amorphous, and ours are crystals."], "members": [{"member": "coincidence interface of Cu(111) with N-terminated TiN(111)", "r²SCAN": -0.53, "PBEsol": -0.61, "RPBE": -0.54}, {"member": "coincidence interface of Cu(111) with N-terminated WC-type TaN(0001)", "r²SCAN": -0.78, "PBEsol": -0.81, "RPBE": -0.68}, {"member": "coincidence interface of Cu(111) with Ta-terminated WC-type TaN(0001)", "note": "For Fe as an interstitial, or on a site beside an interstitial Cu atom, at the interface: in this narrow cell its displaced atoms can form a row that closes on its own image, which is no lone defect. Such forms were set aside, with the hops whose proposed paths pass them, though one such form lies 2.78 eV lower in r²SCAN, at the relaxations' settings. For Fe as an interstitial, or on a site beside an interstitial Cu atom, at the interface: the host can rebuild around it into a structure that is 2.75 eV lower in r²SCAN, at the relaxations' settings. That was set aside, so its forms here are only metastable, and a route through rebuilt ones might have a lower top.", "r²SCAN": -0.44, "PBEsol": -0.5, "RPBE": -0.45}, {"member": "coincidence interface of Cu(111) with Ti-terminated TiN(111)", "r²SCAN": -0.35, "PBEsol": -0.38, "RPBE": -0.33}, {"member": "coincidence interface of Cu(111) with bcc Ta(110)", "note": "For Fe in place of Cu, with one Cu vacancy, at the interface: in this narrow cell it can travel through its periodic image, by a closed row of displaced atoms or by leaving a part of itself behind, which is no lone defect's route. Such forms, and the hops whose proposed paths do so, were set aside. For Fe in place of Cu, with one Cu vacancy, at the interface: at its highest point in either direction the two sides have sheared by 0.5 Å, which one defect couldn't do to a wide interface, so that barrier may depend on the cell's width. For Fe as an interstitial, or on a site beside an interstitial Cu atom, at the interface: at its highest point in either direction the two sides have sheared by 0.5 Å, which one defect couldn't do to a wide interface, so that barrier may depend on the cell's width.", "r²SCAN": -0.33, "PBEsol": -0.41, "RPBE": -0.35}, {"member": "coincidence interface of Cu(111) with β-Si3N4(0001)", "r²SCAN": -0.52, "PBEsol": -0.45, "RPBE": -0.44}], "agreement": {"margin": 0.05, "PBEsol against r²SCAN": {"on_each_member's_sign": {"agree": 6, "disagree": 0}, "on_each_pair's_order": {"agree": 11, "disagree": 0, "too_close_to_tell": 4}, "mean_difference": -0.035, "mean_absolute_difference_as_percent_of_the_mean_size": 11.9, "mean_absolute_difference_in_changes_between_members_as_percent_of_their_mean_size": 32.4}, "RPBE against r²SCAN": {"on_each_member's_sign": {"agree": 6, "disagree": 0}, "on_each_pair's_order": {"agree": 12, "disagree": 0, "too_close_to_tell": 3}, "mean_difference": 0.0267, "mean_absolute_difference_as_percent_of_the_mean_size": 8.1, "mean_absolute_difference_in_changes_between_members_as_percent_of_their_mean_size": 31.4}}}, {"quantity": "activation energy in the easiest direction less the perfect crystal's, in eV", "methods_and_checks": ["r²SCAN forms and saddles in the DFT code, from a learned potential's search, with the other methods as single points on those structures, scaled to their own lattices. They're at 0 K, with one defect in a small periodic cell. Each activation energy counts from the lowest state in its own cell, so an interface that binds the mover can have a higher one than the crystal and still carry more. H, B, C, N and O were made to travel only as interstitials. Guests weren't tried inside the liner or cap. This sort missed its lab check, of activation energies along wires' interfaces. Differences between liners or caps were off by 0.39 eV, or 128% of their measured size. Real liners and caps are often amorphous, and ours are crystals."], "members": [{"member": "coincidence interface of Cu(111) with N-terminated TiN(111)", "r²SCAN": -0.84, "PBEsol": -0.73, "RPBE": -0.75}, {"member": "coincidence interface of Cu(111) with N-terminated WC-type TaN(0001)", "r²SCAN": -0.7, "PBEsol": -0.61, "RPBE": -0.78}, {"member": "coincidence interface of Cu(111) with Ta-terminated WC-type TaN(0001)", "note": "For Fe as an interstitial, or on a site beside an interstitial Cu atom, at the interface: in this narrow cell its displaced atoms can form a row that closes on its own image, which is no lone defect. Such forms were set aside, with the hops whose proposed paths pass them, though one such form lies 2.78 eV lower in r²SCAN, at the relaxations' settings. For Fe as an interstitial, or on a site beside an interstitial Cu atom, at the interface: the host can rebuild around it into a structure that is 2.75 eV lower in r²SCAN, at the relaxations' settings. That was set aside, so its forms here are only metastable, and a route through rebuilt ones might have a lower top."}, {"member": "coincidence interface of Cu(111) with Ti-terminated TiN(111)", "r²SCAN": -0.37, "PBEsol": -0.34, "RPBE": -0.28}, {"member": "coincidence interface of Cu(111) with bcc Ta(110)", "note": "For Fe in place of Cu, with one Cu vacancy, at the interface: in this narrow cell it can travel through its periodic image, by a closed row of displaced atoms or by leaving a part of itself behind, which is no lone defect's route. Such forms, and the hops whose proposed paths do so, were set aside. For Fe in place of Cu, with one Cu vacancy, at the interface: at its highest point in either direction the two sides have sheared by 0.5 Å, which one defect couldn't do to a wide interface, so that barrier may depend on the cell's width. For Fe as an interstitial, or on a site beside an interstitial Cu atom, at the interface: at its highest point in either direction the two sides have sheared by 0.5 Å, which one defect couldn't do to a wide interface, so that barrier may depend on the cell's width.", "r²SCAN": -0.28, "PBEsol": -0.36, "RPBE": -0.26}, {"member": "coincidence interface of Cu(111) with β-Si3N4(0001)", "r²SCAN": 0.07, "PBEsol": -0.01, "RPBE": 0.15}]}, {"quantity": "activation energy of that mover's dilute flux in the easiest direction less the perfect crystal's, in eV (with the segregation energy counted)", "methods_and_checks": ["r²SCAN forms and saddles in the DFT code, from a learned potential's search, with the other methods as single points on those structures, scaled to their own lattices. They're at 0 K, with one defect in a small periodic cell. Each activation energy counts from the lowest state in its own cell, so an interface that binds the mover can have a higher one than the crystal and still carry more. H, B, C, N and O were made to travel only as interstitials. Guests weren't tried inside the liner or cap. This sort missed its lab check, of activation energies along wires' interfaces. Differences between liners or caps were off by 0.39 eV, or 128% of their measured size. Real liners and caps are often amorphous, and ours are crystals."], "members": [{"member": "coincidence interface of Cu(111) with N-terminated TiN(111)", "r²SCAN": -1.36, "PBEsol": -1.34, "RPBE": -1.29}, {"member": "coincidence interface of Cu(111) with N-terminated WC-type TaN(0001)", "r²SCAN": -1.47, "PBEsol": -1.42, "RPBE": -1.46}, {"member": "coincidence interface of Cu(111) with Ta-terminated WC-type TaN(0001)", "note": "For Fe as an interstitial, or on a site beside an interstitial Cu atom, at the interface: in this narrow cell its displaced atoms can form a row that closes on its own image, which is no lone defect. Such forms were set aside, with the hops whose proposed paths pass them, though one such form lies 2.78 eV lower in r²SCAN, at the relaxations' settings. For Fe as an interstitial, or on a site beside an interstitial Cu atom, at the interface: the host can rebuild around it into a structure that is 2.75 eV lower in r²SCAN, at the relaxations' settings. That was set aside, so its forms here are only metastable, and a route through rebuilt ones might have a lower top."}, {"member": "coincidence interface of Cu(111) with Ti-terminated TiN(111)", "r²SCAN": -0.72, "PBEsol": -0.72, "RPBE": -0.61}, {"member": "coincidence interface of Cu(111) with bcc Ta(110)", "note": "For Fe in place of Cu, with one Cu vacancy, at the interface: in this narrow cell it can travel through its periodic image, by a closed row of displaced atoms or by leaving a part of itself behind, which is no lone defect's route. Such forms, and the hops whose proposed paths do so, were set aside. For Fe in place of Cu, with one Cu vacancy, at the interface: at its highest point in either direction the two sides have sheared by 0.5 Å, which one defect couldn't do to a wide interface, so that barrier may depend on the cell's width. For Fe as an interstitial, or on a site beside an interstitial Cu atom, at the interface: at its highest point in either direction the two sides have sheared by 0.5 Å, which one defect couldn't do to a wide interface, so that barrier may depend on the cell's width.", "r²SCAN": -0.61, "PBEsol": -0.76, "RPBE": -0.61}, {"member": "coincidence interface of Cu(111) with β-Si3N4(0001)", "r²SCAN": -0.46, "PBEsol": -0.46, "RPBE": -0.29}]}]}